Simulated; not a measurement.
{"formula": "LaCo2BC", "space_group": "Cmcm", "property": "magnetocrystalline anisotropy and orbital moments", "method": {"name": "r²SCAN with spin–orbit coupling, in the projected form, by second variation, summed by tetrahedra, without the spins' canting", "program": "dft", "known_error": "On 20 ferromagnetic metals in our tests, given their measured structures and orders, it had the measured easy direction for 16 and the anisotropy constant within a factor of two for 10, but another order can reverse its sign. r²SCAN has no unique form for spins that can tilt. On 60 random magnets with small cells, in the DFT code but with smearing, older PAW data and coarser k-meshes, the spin–orbit part in its multicollinear form, which we trust less, differed from the projected form's by a median of 21%, and had the other sign for 6."}, "notes": ["The anisotropy is for 0 K, and includes the dipolar energy. We haven't tested the orbital moments against measurements."], "caution": "The crystal's structure or ground state is in some doubt; see the notes after the results.", "values": {"anisotropy_constant_MJ_per_m3": 0.12, "anisotropy_energy_meV_per_magnetic_atom": 0.025, "easy_axis": "b", "hard_axis": "c", "direction_is_clear_of_the_k_point_error": true, "orbital_moments_μB": {"spins along b": {"Co": 0.044, "B": -0.003}, "spins along a": {"Co": 0.039, "B": -0.003}}}, "structure": {"cell": {"a": 3.898, "b": 10.044, "c": 6.554}, "sites": [["La", "4c", 0, 0.4484, 0.25], ["Co", "8f", 0, 0.1734, 0.0565], ["B", "4c", 0, 0.7351, 0.25], ["C", "4a", 0, 0, 0]], "relaxed_in": "r²SCAN", "starting_structure": "a guess, made by putting other elements into a structure that a learned potential had relaxed, and scaling its cell"}, "ground_state": {"method": "r²SCAN", "program": "dft", "energy_above_hull_meV_per_atom": 367, "magnetic_order": "antiferromagnetic"}, "notes_on_the_results": {"notes": ["In the calculated order, spins are parallel out to 2.59 Å, and opposed in all of the Co–Co pairs at 3.56 Å and in none at 3.90 Å. The real crystal's pattern can be another.", "Spin–orbit coupling is added to the collinear state by second variation. In r²SCAN the spin moments within atomic spheres are Co ±0.89, B ±0.08 μB.", "The easiest direction is b. Spins along a cost 0.0249 meV per magnetic atom more, and along c, the hardest, 0.1041. The barrier between the first two is K = 0.124 MJ/m³, to within about 0.019 from the k-points and how they are summed.", "In meV per magnetic atom, the energy along a less that along b is made of +0.0271 from spin–orbit coupling in second variation with smearing, +0.0075 from removing the smearing and −0.0097 from the dipolar fields between the atoms (without a sample's shape). Half the change in each element's spin–orbit energy is La −0.0220, Co +0.0497, B +0.0002, C −0.0015. That splits what two elements cause together equally between them, and would add up to the first part if second order were exact.", "Orbital moments are means over a site's atoms, projected on orthogonalised (Löwdin) atomic orbitals, in second variation, and positive where parallel to the atom's spin.", "The dipolar part is summed over the spin density of the run without spin–orbit coupling. It leaves out each atom's field on itself, taking an atom to be all the points that lie nearest to it. With touching spheres as the atoms, it would be −0.0102 meV per magnetic atom, in place of −0.0097.", "In its projected form, r²SCAN sees the spin density only along the direction that is being tested, so a tilt of the spins away from that direction has no exchange field. Symmetry lets the spins cant when they lie along some of these directions. The projected form leaves out the energy of that canting, which can exceed the whole anisotropy, and reverse its sign.", "The finest k-mesh has 1,152 points. The directions' energies are summed on it by tetrahedra, which have no smearing but converge more slowly with the k-mesh. The density, the spin and orbital moments and the elements' shares have a Gaussian smearing of 0.1 eV. The PAW data and the cutoff, of 561 eV, are the defaults of the DFT code.", "The remaining notes are on the crystal's structure and ground state.", "DFT often gives a metal weak moments that the real one lacks, so this one's may not be real."]}, "run_times": {"this_property": ["r²SCAN single point (20 atoms, 144 k-points, spin-polarised): 16 s on 8 vCPUs (Intel Xeon).", "NumPy and SciPy, dipolar sum over the spin density: 4 s on 8 vCPUs (Intel Xeon).", "r²SCAN single point with force-theorem magnetic anisotropy, continued from the converged state (20 atoms, 144 k-points, 1,152-point k-mesh for the non-self-consistent bands, spin-polarised): 3.6 min on 8 vCPUs (Intel Xeon).", "Together these used 31 vCPU-minutes."]}}